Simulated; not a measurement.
{"formula": "FePa2S6", "space_group": "P2_1/c", "property": "orbital make-up of the electronic states", "method": {"name": "r²SCAN, with Löwdin's projections of the states", "program": "our DFT code", "known_error": "In our tests on 61 crystals, our DFT code and VASP agreed within 0.05 eV on a centre and 1 point on a share nine times in ten, but another choice of orbitals often changes a share by 10 to 60% of itself, and typically moves a centre by 0.1 eV, or by 0.3 for an early metal's d and 0.7 for a metal's p."}, "notes": ["Our DFT code projects the states on free atoms' orbitals, made orthogonal by Löwdin's method, and our own script averages over energy, so counts and shares are approximate.", "A shell's centre is the mean energy of the middle 80% of its filled states, over all its element's atoms, and its marks are the means around their 10% and 90% points. Its count includes its share of the bonds, so a formally empty shell has one too.", "Energies are from the valence-band top, and states are counted down to −12 eV, or −17 for Pa 6d and S 3p. A shell may have gaps between its marks, so its centre is a mean and needn't be a level. Weight in a distant band can pull a mark far out, and the centre too.", "In reality the 5f states of Pa are much changed by spin–orbit coupling and by correlation, which are left out, so their figures are only a rough guide.", "The shares of the highest filled and the lowest empty state are means over any states that are degenerate with them. Those within 0.3 eV can differ, since a flatter band nearby can outweigh that state.", "The rest of the states lies in shells that aren't named, such as most elements' outer s, or in no orbital, as between the atoms. Most metals' empty p shells aren't projected on, so their neighbours' counts and shares take in part of that weight.", "The d shell of Pa is wide enough to take in part of the neighbours' states, so its weight in the filled states can be too high.", "The remaining notes are on the crystal's structure and ground state.", "Few compounds of Pa have been made, so a missing competing phase is likelier than usual.", "r²SCAN can choose the wrong magnetic order, or give one to a crystal that really has none."], "caution": "The crystal's structure or ground state is in some doubt; see the notes after the results.", "values": {"filled_shells": {"Fe 3d": {"electrons_per_atom": 6.3, "centre_eV": -3.48, "lower_mark_eV": -5.1, "upper_mark_eV": -0.6}, "Pa 6d": {"electrons_per_atom": 2.7, "centre_eV": null, "lower_mark_eV": null, "upper_mark_eV": -2.1}, "Pa 5f": {"electrons_per_atom": 1.7, "centre_eV": -2.03, "lower_mark_eV": -3.9, "upper_mark_eV": -0.4}, "S 3p": {"electrons_per_atom": 4.4, "centre_eV": -3.13, "lower_mark_eV": -5.2, "upper_mark_eV": -1.2}}, "shares_within_0.3_eV_of_the_valence_band_top_percent": {"S 3p": 37, "Fe 3d": 35, "Pa 5f": 22, "Pa 6d": 4, "the rest": 2}, "shares_within_0.3_eV_of_the_conduction_band_bottom_percent": {"Pa 5f": 78, "Fe 3d": 14, "Pa 6d": 4, "S 3p": 3, "the rest": 2}, "shares_of_the_highest_filled_state_percent": {"S 3p": 44, "Fe 3d": 32, "Pa 5f": 18, "Pa 6d": 3, "the rest": 2}, "shares_of_the_lowest_empty_state_percent": {"Pa 5f": 64, "Fe 3d": 26, "S 3p": 4, "Pa 6d": 3, "the rest": 2}}, "structure": {"cell": {"a": 6.149, "b": 6.929, "c": 10.55, "beta": 125.49}, "sites": [["Fe", "2a", 0, 0, 0], ["Pa", "4e", 0.1964, 0.1318, 0.7425], ["S", "4e", 0.0976, 0.1801, 0.4391], ["S", "4e", 0.273, 0.6672, 0.4361], ["S", "4e", 0.4023, 0.0359, 0.2559]], "relaxed_in": "r²SCAN", "starting_structure": "a guess, made by putting other elements into another crystal's structure, and relaxing or resizing it with learned potentials"}, "ground_state": {"method": "r²SCAN", "program": "our DFT code", "energy_above_hull_meV_per_atom": 0, "magnetic_order": "antiferromagnetic"}, "notes_on_the_results": {"notes": ["Part of Pa 6d lies far down, among the s bands, which pull its lower mark down to −12.9 eV, and can pull its centre too, which comes out at −5.53 eV, so neither is given as a value.", "The remaining notes are on the crystal's structure and ground state.", "Without a U, the gap in r²SCAN of a compound with moments on an open d shell can be several times too narrow."]}, "run_times": {"this_property": ["Our DFT code, r²SCAN single point with density of states (18 atoms, 100 k-points, 504-point k-mesh for the density of states, spin-polarised): 4.0 min on 16 vCPUs (Intel Xeon)."]}}